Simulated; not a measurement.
{"title": "Diffusion of Ga through Ta₅N₆, as an interstitial", "series": ["Ga in conducting nitrides, between the sites", "Guests in Ta₅N₆, between the sites"], "method": "Plane-wave PAW DFT in our DFT code, in a neutral periodic cell of the ideal crystal, of fixed size, at 0 K, with no zero-point energy or spin–orbit coupling. The learned potentials PET-MAD-S 1.6 and PET-OMat-S 1.0 proposed starting structures, and give none of the values. r²SCAN relaxed them with quicker settings: a 2×2×1 k-mesh, a smearing of 0.2 eV, coarser grids, larger cores for a host's late metals, and plane waves that fade out around 390 eV. r²SCAN's energies are single points at those structures, on a 7×7×3 mesh (interpolated from a coarser one) with that cutoff at 510 eV and a search for lower electronic and magnetic states, and are extrapolated from a smearing of 0.1 eV to none. PBEsol, RPBE and optB86b-vdW gave single points on the coarse mesh, with spin only where r²SCAN has moments and with those structures stretched to each one's own lattice, and take r²SCAN's correction for the mesh. Tantalum has 13 valence electrons.", "search": "As the barrier was high, each potential led a search of its own. In the one that is kept, the potential found 51 forms and tried 182 paths between them. Over both, r²SCAN made 41 relaxations, screened the saddles that could matter by single points, and made 9 climbing-image elastic bands, from bent starts. No saddle's vibrations were calculated. The search lets the guest push out a host atom that stays near, but adds no other defect to the ideal crystal. This is diffusion through the perfect lattice, while in a real film grain boundaries are often much faster.", "definitions": "The migration barrier is the highest saddle of the lowest path found on which the guest can travel without end, over the defect's lowest form. The highest saddle over the guest's own element is the solution energy plus the barrier. The guest comes from orthorhombic (α) Ga. A relaxation volume is by how much the defect would swell the crystal at a fixed shape (which the bulk modulus also assumes), and directions are on the conventional cell's three axes.", "known_errors": "Interstitials' barriers in compounds haven't been checked against measurements. In tests, a final mesh 1.6 times as dense moved 9 barriers by 0.01 eV on average (0.4% of their size, and 0.03 eV at most), and 21 vacancies' formation energies by 0.03 eV on average (1.4% of their size, and 0.13 eV at most). Cells of twice the size moved 14 barriers by 0.09 eV on average (3.0% of their size, and 0.39 eV at most), and 12 vacancies' formation energies by 0.07 eV on average (2.3% of their size, and 0.29 eV at most). VASP in our DFT code's place moved 7 barriers by 0.01 eV on average (0.3% of their size, and 0.02 eV at most), and 4 vacancies' formation energies by 0.01 eV on average (0.3% of their size, and 0.02 eV at most). The search can miss a lower path or form. Of 53 routes that a test searched again, twice as hard and with other potentials, 4 ended with a saddle or a resting form over 0.1 eV lower, and 2 with one that much higher, by up to 23% of the barrier. ", "host": {"name": "Ta₅N₆", "structure": "Nb₅N₆ type, with ordered metal vacancies", "space_group": "P6_3/mcm (193)", "r²SCAN lattice constants, Å": [5.186, 5.186, 10.42], "r²SCAN bulk modulus, GPa": 306, "supercell": "176 sites, at least 10.37 Å from their images", "formation energy, eV per atom": {"r²SCAN": -1.3, "PBEsol": -1.31, "RPBE": -0.93, "optB86b-vdW": -1.3}, "r²SCAN mean Bader charges, e": {"Ta": 2.05, "N": -1.71}}, "values": {"migration barrier, eV": {"r²SCAN": 3.64, "PBEsol": 4.06, "RPBE": 3.41, "optB86b-vdW": 3.84}, "solution energy, eV": {"r²SCAN": 3.22, "PBEsol": 2.95, "RPBE": 3.45, "optB86b-vdW": 3.0}, "highest saddle over the guest's own element, eV": {"r²SCAN": 6.86, "PBEsol": 7.0, "RPBE": 6.86, "optB86b-vdW": 6.84}, "directions": "That barrier is for travel within the (0 0 1) plane or any equivalent.", "migration barrier in all three dimensions (an upper bound), eV": {"r²SCAN": 6.02, "PBEsol": 6.18, "RPBE": 5.62, "optB86b-vdW": 5.99}, "agreement": "r²SCAN, PBEsol, RPBE and optB86b-vdW put the migration barrier from 3.41 to 4.06 eV, a spread of 18% of r²SCAN's value."}, "rates": {"about": "Each is log₁₀ of a rate in s⁻¹, as ν exp(−E/kT) with that functional's energy. ν is 3.4 THz, the frequency in a sine-shaped well of the limiting hop's r²SCAN height, length and mass. That leaves out the entropy and the number of equivalent hops, which can add two or more decades, and an error of 0.1 eV is 0.75 decades at 400 °C.", "one interstitial's passages over the highest saddle": {"100 °C": {"r²SCAN": -36.6, "PBEsol": -42.3, "RPBE": -33.5, "optB86b-vdW": -39.4}, "400 °C": {"r²SCAN": -14.7, "PBEsol": -17.8, "RPBE": -13.0, "optB86b-vdW": -16.2}, "800 °C": {"r²SCAN": -4.6, "PBEsol": -6.5, "RPBE": -3.5, "optB86b-vdW": -5.5}}}, "the lowest form, in r²SCAN": {"form": "The guest lies off the sites, 2.18 Å from the nearest.", "guest's nearest atoms' distances, Å": {"N": [2.09, 2.1, 2.1, 2.1, 2.1, 2.1]}, "guest's Bader charge, e": 1.67, "guest's Bader volume, Å³": 7.5, "guest's moment, μB": 0.0, "relaxation volume, Å³": 5.6, "atoms around the guest (x y z from it, Å)": "N -1.71 0.00 1.21; N 1.71 0.00 -1.21; N -0.85 1.48 -1.21; N 0.85 -1.49 1.21; N 0.86 1.48 1.21; N -0.86 -1.49 -1.21; Ta 0.00 3.14 0.00; Ta 0.00 -3.14 0.00; Ta -1.69 0.00 -2.65; Ta 1.69 -0.01 2.65; Ta -0.85 1.46 2.65; Ta -2.72 -1.57 0.00; Ta 0.85 -1.46 -2.65; Ta 2.73 1.57 0.00; Ta 0.85 1.47 -2.65; Ta -0.85 -1.47 2.65; Ta -2.74 1.58 0.00; Ta 2.74 -1.58 0.00"}, "the highest saddle, in r²SCAN": {"on a hop in which": "an atom of Ta moves 2.85 Å", "guest's nearest atoms' distances, Å": {"N": [1.89, 1.93, 2.04, 2.45]}, "guest's Bader charge, e": 1.22, "guest's Bader volume, Å³": 9.2, "guest's moment, μB": 0.0, "relaxation volume, Å³": 16.4, "atoms around the guest (x y z from it, Å)": "N -1.19 0.25 1.45; N -0.24 -1.46 -1.24; N -0.34 1.62 -1.18; N 1.46 -1.36 1.41; Ta 2.48 0.03 0.30; N 1.54 1.58 1.45; N 2.25 0.12 -1.55; Ta -2.30 1.61 0.07; Ta -1.19 0.05 -2.59; Ta 0.51 -3.00 0.11; Ta -0.33 -1.33 2.77; N -2.89 0.12 -1.25; Ta -0.28 1.69 2.78; Ta 0.66 3.21 0.11; Ta 1.45 -1.45 -2.62; N -1.12 -2.87 1.42; Ta 1.41 1.64 -2.64"}, "path": {"about": "Energies here are r²SCAN's with the quicker settings, over form A, which is the lowest with the final ones. These hops can be repeated without end in this periodic cell, if perhaps not in an endless crystal, and each round advances the guest by 2.59 Å along [0 1 0] on average.", "forms": {"A": {"energy, eV": 0.0, "form": "The guest lies off the sites, 2.18 Å from the nearest."}, "B": {"energy, eV": 0.33, "form": "The guest is on a site of Ta, 0.15 Å from its centre. An atom of Ta (3.2 Å from the guest) lies off the sites, 2.15 Å from an atom of N."}, "C": {"energy, eV": 1.12, "form": "The guest is on a site of Ta, 0.06 Å from its centre. Empty or shared site: Ta (2.9 Å from the guest). An atom of Ta (3.1 Å from the guest) lies off the sites, 2.11 Å from an atom of N. An atom of Ta (3.1 Å from the guest) lies off the sites, 2.11 Å from an atom of N."}}, "hops": [{"from": "B", "to": "C", "in which": "an atom of Ta moves 2.85 Å", "top, eV": 3.82}, {"from": "C", "to": "C", "in which": "the guest moves 2.88 Å", "top, eV": 2.56}, {"from": "C", "to": "B", "in which": "an atom of Ta moves 2.85 Å", "top, eV": 3.82}]}, "notes_on_the_results": {"doubts": ["In r²SCAN this ideal crystal would gain by forming vacancies at any chemical potentials, so a real one probably differs from it, and nothing is given for an equilibrium."]}, "run_times": ["r²SCAN relaxation of the perfect supercell, in our DFT code (176 atoms): 78 s on 16 vCPUs (AMD EPYC).", "r²SCAN single points at the full cutoff, on the fine mesh with a search for lower electronic states, and on the coarse mesh, in our DFT code (176 atoms): 936 s on 32 vCPUs (Intel Xeon).", "single points in PBEsol, RPBE, optB86b-vdW, in our DFT code (176 atoms): 136 s on 8 vCPUs (AMD EPYC).", "relaxations of a reference crystal or molecule in each functional, in our DFT code, 8 runs (1 to 22 atoms): 5 to 79 s each on 8 vCPUs (AMD EPYC).", "a search for forms and paths with the learned potential PET-MAD-S 1.6, which only proposes structures (177 atoms): 7,883 s on 8 vCPUs (AMD EPYC).", "a stretch of the search for the lowest path, which is many r²SCAN relaxations and elastic bands, in our DFT code, 2 runs (177 atoms): 265 to 293 s each on one H100.", "a search for forms and paths with the learned potential PET-OMat-S 1.0, which only proposes structures (177 atoms): 9,050 s on 8 vCPUs (AMD EPYC).", "r²SCAN single points at the full cutoff, on the fine mesh with a search for lower electronic states, and on the coarse mesh, in our DFT code, 3 runs (177 atoms): 46 to 53 s each on one H100.", "single points in PBEsol, RPBE, optB86b-vdW, in our DFT code (177 atoms): 20 s on one H100."]}